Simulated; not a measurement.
{"material": "I4/mcm TiSb₂(112) on Pnma CaSc₂O₄(100)", "family": "metals on semiconductors and insulators", "design": {"substrate": "CaSc2O4", "film": "TiSb2", "fit": 1}, "method": "One abrupt interface between two stoichiometric slabs in vacuum, at 0 K, with the film strained to the substrate. Indices are on the axes of each space group's standard setting. Each crystal was relaxed beforehand in r²SCAN+rVV10 in VASP. The learned potential PET-MAD ranked its faces and endings, and with D3 chose the arrangement, and but for magnetic metals and some other magnets set the film's thinning and inner displacements and each slab's far face, which DFT holds as they are. r²SCAN+rVV10 in our DFT code (PAW, 480 eV, dipole correction) relaxed up to 6 Å on each side of the interface, and the same atoms of each slab alone, for up to three pairs of endings. The values are those of the pair with the highest work of separation less the cost of its two cuts, which is the potential's less what the bare slabs gain in DFT. Band edges are those of the unstrained bulk crystals in HSE06, plus any spin–orbit shift from r²SCAN in VASP, lined up by the atoms' potentials in each slab's middle, and followed to the interface along any field there.", "check_against_measurements": {"summary": "The barriers were compared with published measurements on 249 pairs, whatever face was measured and with a pair's two barriers related by its measured gap, and were 0.45 eV off for electrons and 0.53 for holes (root mean square), with the largest misses on wide gaps. Their differences between two substrates under one metal beat predicting none, though for electrons only narrowly without the gaps of over 5 eV, but those between two metals on one substrate didn't: they were 0.44 eV off against 0.38, though 70% of those measured at 0.2 eV or more had the right sign. The works were compared with those of 62 pairs, mostly from liquid drops on ceramics or glass and then raised by 28% (the median by which the solid metals' calculated surface energies exceed their liquids' measured surface tensions), and were 0.76 J/m² too high on average, most of all on nitrides, SiC and diamond, and their differences were worse than predicting none (1.04 against 0.54 J/m²). The dipole is unchecked. Where two metals' barriers were calculated to differ by 0.65 eV or more, the measured difference was typically a third of that, so a ranking of metals is the calculation's, and may not hold in real contacts. The 25 electron barriers that were calculated at 0.6 eV or less, with 1.5 eV or more for holes, were 0.5 eV too low on average. About a fifth of the library was added after this comparison: most of its magnets, ordered alloys and semimetals, every crystal of over 24 atoms, and those with Pr, Nd or a noble gas. Eleven electron barriers with those metals, seven of them Cr's, were then 0.77 eV off, or 0.43 without Cr on BN, which was 2.2 eV too low. Three more were stopped unfinished.", "properties": {"electron barrier": {"bar": "missed, with an error in a change of substrate of 0.63 eV, against a bar of 0.40 and 1.31 for predicting no change", "least_change_taken_as_resolved": "0.65 eV"}, "hole barrier": {"bar": "missed, with an error in a change of substrate of 0.80 eV, against a bar of 0.40 and 1.71 for predicting no change", "least_change_taken_as_resolved": "0.8 eV"}}, "failed": {"a barrier's change between two metals on one substrate": "an error of 0.44 eV, against a bar of 0.40 and 0.38 for predicting no change", "work of separation": "an error in a change of 1.04 J/m², against a bar of 0.45 and 0.54 for predicting no change"}}, "known_limit": "Against measurements of liquid metals on crystals with a gap, this method's works of separation did worse than predicting no change. They are those of ideal, clean faces, and can be many times the measured ones, above all on diamond, SiC and nitrides.", "warnings": ["Only those faces of CaSc₂O₄ that have small cells were tried, so it may have one of lower energy.", "Nothing tests how far the two crystals would react in time, or whether this interface could be grown. Other faces, endings or oxygen contents can give very different values."], "caution": "Some of these results are doubtful; see the notes after them.", "substrate": {"formula": "CaSc2O4", "space_group": "Pnma", "lattice_lengths_A": [9.422, 3.139, 11.103], "face": "(100)", "cells_in_the_ending": 1, "outer_planes_before_relaxing": "Ca, O at 0.3 Å, O at 1.1 Å, Sc₂O at 1.6 Å (the cut goes through a plane of Ca₂, and leaves it partly filled, with Ca)", "on_the_relaxed_bare_face": "each element's outermost atom lies at a depth of 0.0 Å for Ca, 0.1 Å for O and 1.3 Å for Sc", "hse06_gap_eV": 5.2, "r2scan_rvv10_gap_without_spin_orbit_coupling_eV": 3.99, "spin_orbit_coupling_included": false, "bare_ionisation_energy_eV": 5.53, "bare_electron_affinity_eV": 0.33}, "film": {"formula": "TiSb2", "space_group": "I4/mcm", "lattice_lengths_A": [6.677, 6.677, 5.785], "face": "(112)", "cells_in_the_ending": 1, "outer_planes_before_relaxing": "Sb, Ti₂Sb₂ at 0.7 Å, Sb at 1.5 Å, Sb at 2.5 Å", "on_the_relaxed_bare_face": "each element's outermost atom lies at a depth of 0.0 Å for Sb and 0.8 Å for Ti", "note": "The lattice lengths are the unstrained crystal's, and the bare levels the strained film's.", "bare_work_function_eV": 4.49}, "fit": "2 cells of TiSb₂(112) on 3 of CaSc₂O₄(100), with [1-10] along [010], in 104.6 Å² and 228 atoms; the film is strained by +0.3% and −0.3% in the plane and +0.1% along its normal", "values": {"electron_barrier_eV": 2.11, "hole_barrier_eV": 3.09, "work_of_separation_J_per_m2": 0.94, "shortest_distance_across_A": 1.95, "interface_dipole_eV": 2.04}, "standard_errors": {}, "definitions": {"electron_barrier_eV": "The substrate's conduction edge less the Fermi level.", "hole_barrier_eV": "The Fermi level less the substrate's valence edge.", "work_of_separation_J_per_m2": "The energy to part the interface into two relaxed slabs, with the film still strained.", "shortest_distance_across_A": "The shortest distance between an atom of the substrate and one of the film.", "interface_dipole_eV": "How far joining raises the film's levels against the substrate's, from where a common vacuum level puts them."}, "search": ["the learned potential PET-MAD, with D3's dispersion, relaxed 48 placings of 3 pairs of endings, and has a work of separation of 1.12 J/m² for this one", "CaSc₂O₄ ends, before relaxing and in one cell of its face, in Ca, O at 0.3 Å, O at 1.1 Å, Sc₂O at 1.6 Å (the cut goes through a plane of Ca₂, and leaves it partly filled, with Ca)", "TiSb₂ ends, before relaxing and in one cell of its face, in Sb, Ti₂Sb₂ at 0.7 Å, Sb at 1.5 Å, Sb at 2.5 Å"], "other_endings": ["in the same DFT with TiSb₂ ending in Sb, Sb at 1.0 Å, Ti₂Sb₂ at 1.7 Å, Sb at 2.5 Å, which ranks 0.17 J/m² behind: electron barrier 2.39 eV, hole barrier 2.81 eV, dipole +2.03 eV and work of separation 0.84 J/m², with a bare work function of 4.75 eV for TiSb₂ and Ti–O nearest across (its joined cell's furthest atom, of Sb, moved 1.45 Å; less sure, for a rearranged joined cell)", "in the same DFT with TiSb₂ ending in TiSb, Sb at 0.7 Å, Sb at 1.7 Å, Ti₂Sb₂ at 2.5 Å (the cut goes through a plane of Ti₂Sb₂, and leaves it partly filled, with TiSb), which ranks 0.24 J/m² behind: electron barrier 1.90 eV, hole barrier 3.29 eV, dipole +2.05 eV and work of separation 0.70 J/m², with a bare work function of 4.28 eV for TiSb₂ and Ti–O nearest across (its joined cell's furthest atom, of Sb, moved 1.09 Å)"], "bonding": "shortest distance across 1.95 Å (Ti–O, the film's atom first); contacts within 1.17 times their covalent radii and 0.7 Å of both atoms' shortest: Ti–O 1.9 per nm² at 1.95 Å, Sb–Ca 6.7 per nm² at 3.09–3.55 Å, Sb–Sc 1.9 per nm² at 3.29 Å", "structure": {"cell_A": [[9.418, 0.0, 0.0], [0.0, 11.103, 0.0], [0.0, 0.0, 44.8]], "symbols": "Ca O O Sc O Sc O O Sc Sc O O O Ca Ca O O Sc O Sc O O Sc Sc O O O Ca Ca O O Sc O Sc O O Sc Sc O O O Ca Ca O O O Sc Sc O O Sc Sc O O O Ca Ca O O Sc O Sc O O Sc Sc O O O Ca Ca O O Sc O Sc O O Sc Sc O O O Ca Ca O O Sc O Sc O O Sc Sc O O O Ca Ca O O O Sc Sc O O Sc Sc O O O Ca Ca O O Sc O Sc O O Sc Sc O O O Ca Ca O O Sc O Sc O O Sc Sc O O O Ca Ca O O Sc O Sc O O Sc Sc O O O Ca Ca O O O Sc Sc O O Sc Sc O O O Ca Sb Ti Ti Sb Sb Sb Sb Ti Ti Sb Sb Sb Sb Ti Ti Sb Sb Sb Sb Ti Ti Sb Sb Sb Sb Ti Ti Sb Sb Sb Sb Ti Ti Sb Sb Sb Sb Ti Ti Sb Sb Sb Sb Ti Ti Sb Sb Sb Sb Ti Ti Sb Sb Sb Sb Ti Ti Sb Sb Sb", "substrate_atoms": 168, "positions_from_the_learned_potential_A": [[2.36, 9.28, 6.79], [0.79, 7.64, 6.93], [0.79, 10.88, 7.49], [2.35, 1.17, 8.2], [2.36, 4.76, 8.1], [2.35, 6.74, 8.09], [0.78, 2.29, 8.66], [2.36, 8.76, 9.05], [0.79, 4.31, 9.29], [0.79, 9.88, 9.64], [0.79, 6.43, 9.55], [2.36, 0.26, 9.97], [2.35, 3.62, 10.77], [0.78, 1.82, 11.13], [2.36, 7.18, 11.17], [0.78, 9.2, 11.56], [0.78, 5.81, 12.33], [2.35, 4.36, 12.75], [2.35, 0.84, 12.75], [2.35, 9.86, 12.83], [0.78, 3.15, 13.31], [2.35, 7.95, 13.7], [0.78, 1.25, 14.17], [0.78, 6.74, 14.26], [0.78, 10.26, 14.26], [2.35, 5.29, 14.67], [2.35, 1.92, 15.46], [0.78, 3.85, 15.8], [2.35, 9.4, 15.91], [0.78, 7.47, 16.25], [0.78, 10.84, 17.04], [2.35, 1.19, 17.46], [2.35, 4.71, 17.46], [2.35, 6.8, 17.54], [0.78, 2.4, 18.02], [2.35, 8.7, 18.41], [0.78, 4.31, 18.88], [0.78, 9.91, 18.97], [0.78, 6.4, 18.97], [2.35, 0.26, 19.38], [2.35, 3.61, 20.16], [0.78, 1.65, 20.49], [2.36, 7.33, 20.56], [0.77, 9.19, 20.95], [0.77, 5.78, 21.72], [2.35, 0.89, 22.14], [2.35, 4.31, 22.09], [2.35, 9.85, 22.36], [0.74, 3.18, 22.7], [2.35, 7.84, 22.91], [0.83, 1.19, 23.57], [0.79, 6.76, 23.5], [0.8, 10.32, 23.59], [2.35, 5.26, 24.0], [2.35, 2.11, 24.67], [0.82, 3.91, 24.98], [5.5, 9.28, 6.79], [3.93, 7.64, 6.93], [3.93, 10.88, 7.49], [5.49, 1.17, 8.2], [5.49, 4.76, 8.1], [5.49, 6.74, 8.09], [3.92, 2.29, 8.66], [5.5, 8.76, 9.05], [3.93, 4.31, 9.29], [3.93, 9.88, 9.64], [3.93, 6.43, 9.55], [5.49, 0.26, 9.97], [5.49, 3.62, 10.77], [3.92, 1.82, 11.13], [5.5, 7.18, 11.17], [3.92, 9.2, 11.56], [3.92, 5.81, 12.33], [5.49, 4.36, 12.75], [5.49, 0.84, 12.75], [5.49, 9.86, 12.83], [3.92, 3.15, 13.31], [5.49, 7.95, 13.7], [3.92, 1.25, 14.17], [3.92, 6.74, 14.26], [3.92, 10.26, 14.26], [5.49, 5.29, 14.67], [5.49, 1.92, 15.46], [3.92, 3.85, 15.8], [5.49, 9.4, 15.91], [3.92, 7.47, 16.25], [3.92, 10.84, 17.04], [5.49, 1.19, 17.46], [5.49, 4.71, 17.46], [5.49, 6.8, 17.54], [3.92, 2.4, 18.02], [5.49, 8.7, 18.41], [3.92, 4.31, 18.88], [3.92, 9.91, 18.97], [3.92, 6.4, 18.97], [5.49, 0.26, 19.38], [5.5, 3.61, 20.17], [3.93, 1.65, 20.49], [5.49, 7.35, 20.56], [3.94, 9.19, 20.95], [3.94, 5.79, 21.72], [5.53, 0.9, 22.24], [5.49, 4.34, 22.09], [5.48, 9.84, 22.4], [3.97, 3.18, 22.7], [5.5, 7.86, 23.02], [3.88, 1.19, 23.57], [3.92, 6.76, 23.5], [3.91, 10.32, 23.59], [5.5, 5.32, 24.08], [5.4, 1.91, 25.17], [3.89, 3.91, 24.98], [8.64, 9.28, 6.79], [7.07, 7.64, 6.93], [7.07, 10.88, 7.49], [8.63, 1.17, 8.2], [8.63, 4.76, 8.1], [8.63, 6.74, 8.09], [7.06, 2.29, 8.66], [8.64, 8.76, 9.05], [7.07, 4.31, 9.29], [7.07, 9.88, 9.64], [7.07, 6.43, 9.55], [8.63, 0.26, 9.97], [8.63, 3.62, 10.77], [7.06, 1.82, 11.13], [8.64, 7.18, 11.17], [7.06, 9.2, 11.56], [7.06, 5.81, 12.33], [8.63, 4.36, 12.75], [8.63, 0.84, 12.75], [8.63, 9.86, 12.83], [7.06, 3.15, 13.31], [8.63, 7.95, 13.7], [7.06, 1.25, 14.17], [7.06, 6.74, 14.26], [7.06, 10.26, 14.26], [8.63, 5.29, 14.67], [8.63, 1.92, 15.46], [7.06, 3.85, 15.8], [8.63, 9.4, 15.91], [7.06, 7.47, 16.25], [7.06, 10.84, 17.04], [8.63, 1.19, 17.46], [8.63, 4.71, 17.46], [8.63, 6.8, 17.54], [7.06, 2.4, 18.02], [8.63, 8.7, 18.41], [7.06, 4.31, 18.88], [7.06, 9.91, 18.97], [7.06, 6.4, 18.97], [8.63, 0.26, 19.38], [8.62, 3.61, 20.17], [7.06, 1.64, 20.51], [8.64, 7.35, 20.56], [7.06, 9.19, 20.96], [7.06, 5.8, 21.72], [8.6, 0.9, 22.24], [8.63, 4.34, 22.09], [8.64, 9.84, 22.4], [7.06, 3.18, 22.81], [8.63, 7.86, 23.02], [7.06, 1.13, 23.6], [7.06, 6.71, 23.5], [7.06, 10.29, 23.65], [8.62, 5.32, 24.08], [8.72, 1.91, 25.17], [7.06, 3.83, 24.98], [2.35, 3.26, 38.01], [4.75, 2.24, 37.11], [9.37, 2.25, 37.11], [5.6, 5.1, 37.39], [8.52, 5.09, 37.38], [2.35, 6.16, 36.66], [7.06, 2.25, 35.53], [0.02, 6.3, 34.77], [4.69, 6.29, 34.77], [0.91, 3.54, 34.78], [3.79, 3.53, 34.78], [7.06, 4.75, 34.06], [2.35, 6.32, 33.06], [4.71, 4.78, 32.32], [9.41, 4.79, 32.31], [5.62, 1.99, 32.31], [8.5, 2.02, 32.32], [2.35, 3.22, 31.57], [7.06, 4.82, 30.66], [0.02, 3.21, 29.84], [4.69, 3.21, 29.84], [0.94, 6.03, 29.9], [3.76, 6.03, 29.9], [7.06, 1.67, 28.95], [2.36, 3.16, 27.78], [4.95, 1.61, 27.0], [9.18, 1.6, 27.0], [5.6, 4.56, 27.59], [8.53, 4.56, 27.59], [2.35, 6.82, 26.33], [2.35, 8.81, 38.01], [4.75, 7.8, 37.11], [9.37, 7.8, 37.11], [5.6, 10.65, 37.39], [8.52, 10.64, 37.38], [2.35, 0.61, 36.66], [7.06, 7.8, 35.53], [0.02, 0.74, 34.77], [4.69, 0.74, 34.77], [0.91, 9.09, 34.78], [3.79, 9.09, 34.78], [7.06, 10.3, 34.06], [2.35, 0.77, 33.06], [4.71, 10.33, 32.32], [9.41, 10.34, 32.31], [5.62, 7.54, 32.31], [8.5, 7.57, 32.32], [2.35, 8.81, 31.59], [7.06, 10.36, 30.53], [0.0, 8.82, 29.86], [4.7, 8.82, 29.86], [0.9, 0.49, 29.81], [3.8, 0.49, 29.81], [7.06, 7.32, 29.1], [2.35, 9.03, 28.17], [4.72, 7.32, 27.56], [9.41, 7.32, 27.56], [5.62, 9.9, 27.13], [8.5, 9.9, 27.13], [2.35, 0.47, 26.57]], "relaxed_positions_A": [[2.36, 9.28, 6.79], [0.79, 7.64, 6.93], [0.79, 10.88, 7.49], [2.35, 1.17, 8.2], [2.36, 4.76, 8.1], [2.35, 6.74, 8.09], [0.78, 2.29, 8.66], [2.36, 8.76, 9.05], [0.79, 4.31, 9.29], [0.79, 9.88, 9.64], [0.79, 6.43, 9.55], [2.36, 0.26, 9.97], [2.35, 3.62, 10.77], [0.78, 1.82, 11.13], [2.36, 7.18, 11.17], [0.78, 9.2, 11.56], [0.78, 5.81, 12.33], [2.35, 4.36, 12.75], [2.35, 0.84, 12.75], [2.35, 9.86, 12.83], [0.78, 3.15, 13.31], [2.35, 7.95, 13.7], [0.78, 1.25, 14.17], [0.78, 6.74, 14.26], [0.78, 10.26, 14.26], [2.35, 5.29, 14.67], [2.35, 1.92, 15.46], [0.78, 3.85, 15.8], [2.35, 9.4, 15.91], [0.78, 7.47, 16.25], [0.78, 10.84, 17.04], [2.35, 1.19, 17.46], [2.35, 4.71, 17.46], [2.35, 6.8, 17.54], [0.78, 2.4, 18.02], [2.35, 8.7, 18.41], [0.78, 4.31, 18.88], [0.78, 9.91, 18.97], [0.78, 6.4, 18.97], [2.35, 0.26, 19.38], [2.35, 3.61, 20.15], [0.78, 1.65, 20.5], [2.35, 7.33, 20.57], [0.77, 9.2, 20.94], [0.77, 5.79, 21.72], [2.35, 0.88, 22.13], [2.35, 4.32, 22.08], [2.35, 9.85, 22.37], [0.75, 3.18, 22.69], [2.35, 7.83, 22.92], [0.82, 1.2, 23.57], [0.79, 6.76, 23.52], [0.8, 10.32, 23.59], [2.35, 5.25, 23.99], [2.35, 2.08, 24.67], [0.82, 3.89, 24.97], [5.5, 9.28, 6.79], [3.93, 7.64, 6.93], [3.93, 10.88, 7.49], [5.49, 1.17, 8.2], [5.49, 4.76, 8.1], [5.49, 6.74, 8.09], [3.92, 2.29, 8.66], [5.5, 8.76, 9.05], [3.93, 4.31, 9.29], [3.93, 9.88, 9.64], [3.93, 6.43, 9.55], [5.49, 0.26, 9.97], [5.49, 3.62, 10.77], [3.92, 1.82, 11.13], [5.5, 7.18, 11.17], [3.92, 9.2, 11.56], [3.92, 5.81, 12.33], [5.49, 4.36, 12.75], [5.49, 0.84, 12.75], [5.49, 9.86, 12.83], [3.92, 3.15, 13.31], [5.49, 7.95, 13.7], [3.92, 1.25, 14.17], [3.92, 6.74, 14.26], [3.92, 10.26, 14.26], [5.49, 5.29, 14.67], [5.49, 1.92, 15.46], [3.92, 3.85, 15.8], [5.49, 9.4, 15.91], [3.92, 7.47, 16.25], [3.92, 10.84, 17.04], [5.49, 1.19, 17.46], [5.49, 4.71, 17.46], [5.49, 6.8, 17.54], [3.92, 2.4, 18.02], [5.49, 8.7, 18.41], [3.92, 4.31, 18.88], [3.92, 9.91, 18.97], [3.92, 6.4, 18.97], [5.49, 0.26, 19.38], [5.5, 3.62, 20.17], [3.93, 1.65, 20.5], [5.49, 7.35, 20.57], [3.94, 9.2, 20.94], [3.94, 5.79, 21.72], [5.53, 0.89, 22.23], [5.5, 4.35, 22.1], [5.49, 9.84, 22.41], [3.96, 3.18, 22.69], [5.49, 7.85, 23.01], [3.89, 1.2, 23.57], [3.92, 6.76, 23.52], [3.91, 10.32, 23.59], [5.51, 5.32, 24.08], [5.39, 1.92, 25.16], [3.89, 3.89, 24.97], [8.64, 9.28, 6.79], [7.07, 7.64, 6.93], [7.07, 10.88, 7.49], [8.63, 1.17, 8.2], [8.63, 4.76, 8.1], [8.63, 6.74, 8.09], [7.06, 2.29, 8.66], [8.64, 8.76, 9.05], [7.07, 4.31, 9.29], [7.07, 9.88, 9.64], [7.07, 6.43, 9.55], [8.63, 0.26, 9.97], [8.63, 3.62, 10.77], [7.06, 1.82, 11.13], [8.64, 7.18, 11.17], [7.06, 9.2, 11.56], [7.06, 5.81, 12.33], [8.63, 4.36, 12.75], [8.63, 0.84, 12.75], [8.63, 9.86, 12.83], [7.06, 3.15, 13.31], [8.63, 7.95, 13.7], [7.06, 1.25, 14.17], [7.06, 6.74, 14.26], [7.06, 10.26, 14.26], [8.63, 5.29, 14.67], [8.63, 1.92, 15.46], [7.06, 3.85, 15.8], [8.63, 9.4, 15.91], [7.06, 7.47, 16.25], [7.06, 10.84, 17.04], [8.63, 1.19, 17.46], [8.63, 4.71, 17.46], [8.63, 6.8, 17.54], [7.06, 2.4, 18.02], [8.63, 8.7, 18.41], [7.06, 4.31, 18.88], [7.06, 9.91, 18.97], [7.06, 6.4, 18.97], [8.63, 0.26, 19.38], [8.62, 3.62, 20.17], [7.06, 1.64, 20.53], [8.64, 7.35, 20.57], [7.06, 9.2, 20.96], [7.06, 5.81, 21.72], [8.59, 0.89, 22.23], [8.63, 4.35, 22.1], [8.64, 9.84, 22.41], [7.06, 3.17, 22.8], [8.63, 7.85, 23.01], [7.06, 1.13, 23.63], [7.06, 6.72, 23.5], [7.06, 10.29, 23.65], [8.62, 5.32, 24.08], [8.73, 1.92, 25.17], [7.06, 3.82, 24.98], [2.35, 3.22, 38.05], [4.75, 2.21, 37.16], [9.37, 2.21, 37.15], [5.6, 5.06, 37.43], [8.52, 5.06, 37.42], [2.35, 6.12, 36.71], [7.06, 2.21, 35.58], [0.02, 6.26, 34.81], [4.69, 6.26, 34.81], [0.92, 3.5, 34.82], [3.79, 3.5, 34.82], [7.06, 4.71, 34.11], [2.35, 6.29, 33.11], [4.71, 4.74, 32.36], [9.41, 4.75, 32.36], [5.62, 1.96, 32.35], [8.5, 1.98, 32.36], [2.35, 3.19, 31.62], [7.06, 4.79, 30.68], [0.05, 3.21, 29.89], [4.65, 3.21, 29.89], [0.94, 6.02, 29.96], [3.76, 6.02, 29.96], [7.06, 1.69, 29.0], [2.36, 3.16, 27.81], [4.94, 1.65, 27.04], [9.19, 1.65, 27.04], [5.59, 4.52, 27.6], [8.54, 4.53, 27.61], [2.35, 6.74, 26.42], [2.35, 8.78, 38.05], [4.75, 7.76, 37.16], [9.37, 7.76, 37.15], [5.6, 10.61, 37.43], [8.52, 10.61, 37.42], [2.35, 0.57, 36.71], [7.06, 7.76, 35.58], [0.02, 0.71, 34.81], [4.69, 0.71, 34.81], [0.92, 9.06, 34.82], [3.79, 9.05, 34.82], [7.06, 10.26, 34.11], [2.35, 0.74, 33.11], [4.71, 10.3, 32.36], [9.41, 10.3, 32.36], [5.62, 7.51, 32.35], [8.5, 7.53, 32.36], [2.35, 8.78, 31.66], [7.06, 10.36, 30.59], [0.01, 8.81, 29.92], [4.7, 8.81, 29.92], [0.89, 0.47, 29.82], [3.81, 0.47, 29.82], [7.06, 7.3, 29.19], [2.35, 8.99, 28.19], [4.74, 7.32, 27.6], [9.38, 7.32, 27.6], [5.62, 9.91, 27.22], [8.51, 9.91, 27.22], [2.35, 0.44, 26.63]], "largest_force_eV_per_A": 0.02}, "notes_on_the_results": {"warnings": ["CaSc₂O₄'s bare levels, and so the dipole, are those of its partly filled plane, and may be far from a real surface's. So may the line-up, where the crystals hardly bond."]}, "run_times": ["structure search with the learned potential PET-MAD and D3 (228 atoms): 595 s on 16 vCPUs (AMD EPYC).", "r²SCAN+rVV10 potentials and edges of a bulk crystal in our DFT code (28 atoms): 17 s on 16 vCPUs (Intel Xeon).", "HSE06 band edges of a bulk crystal in our DFT code (28 atoms): 17 s on 60 vCPUs (AMD EPYC).", "r²SCAN+rVV10 relaxation of a slab in our DFT code, 7 runs (60 to 228 atoms): 93 to 1,873 s each on 16 vCPUs (AMD EPYC, Intel Xeon).", "r²SCAN+rVV10 single point of a slab in our DFT code, 3 runs (228 atoms): 473 to 945 s each on 60 vCPUs (AMD EPYC, Intel Xeon).", "r²SCAN+rVV10 single point of a slab in our DFT code, 4 runs (60 to 168 atoms): 45 to 331 s each on 16 vCPUs (AMD EPYC, Intel Xeon)."]}